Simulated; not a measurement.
{"formula": "La3GdN4", "space_group": "P1", "property": "band gap", "method": {"name": "HSE06, without phonons or spin–orbit coupling", "program": "dft", "known_error": "In our tests on 150 semiconductors to which it gave 1 to 4 eV, HSE06 missed the measured gap by 0.3 eV on average, and was up to about 1 eV too narrow in ionic ones."}, "notes": ["The least direct gap is taken within one spin.", "HSE06's band edges were sought on its k-mesh, at points where the ground state's bands lie at or near their edges, and where its own levels pointed to a narrower gap. So a place that symmetry doesn't fix is usually taken from those bands, and is only rough.", "HSE06 with spin–orbit coupling isn't set up here for magnets.", "Coordinates of k are in the reciprocal axes of the conventional cell.", "The remaining notes are on the crystal's structure and ground state.", "r²SCAN can choose the wrong magnetic order, or give one to a crystal that really has none."], "caution": "The crystal's structure or ground state is in some doubt; see the notes after the results.", "structure": {"cell": {"a": 6.344, "b": 6.352, "c": 7.482, "alpha": 90.3, "beta": 90.3, "gamma": 108.05}, "sites": [["La", "1a", 0, 0, 0], ["La", "1a", -0.0027, 0.4975, 0.7503], ["La", "1a", 0.4966, 0.4973, 0.5058], ["La", "1a", 0.4997, 0.9993, 0.2562], ["La", "1a", 0.5025, 0.5027, 0.9983], ["La", "1a", 1.0018, 0.5024, 0.2575], ["Gd", "1a", 0.0009, 0.9993, 0.5082], ["Gd", "1a", 0.5011, 0, 0.7479], ["N", "1a", 0.2058, 0.2095, 0.2703], ["N", "1a", 0.217, 0.7142, 0.0064], ["N", "1a", 0.2218, 0.7324, 0.5073], ["N", "1a", 0.2236, 0.2122, 0.7443], ["N", "1a", 0.7073, 0.2108, -0.0077], ["N", "1a", 0.7209, 0.7316, 0.7545], ["N", "1a", 0.7223, 0.2107, 0.5175], ["N", "1a", 0.7182, 0.7155, 0.2562]], "relaxed_in": "r²SCAN", "starting_structure": "a guess, made by putting other elements into another crystal's structure, and relaxing or resizing it with learned potentials"}, "values": {"band_gap_eV": 1.57, "gap_type": "indirect", "valence_top_at": "Γ", "conduction_bottom_at": "zone-boundary point k = (0.5, −0.5, 0)", "least_direct_gap_eV": 1.61, "least_direct_gap_at": "near k = (0.43, −0.43, 0)", "band_gap_with_spin_orbit_eV": null}, "ground_state": {"method": "r²SCAN", "program": "dft", "energy_above_hull_meV_per_atom": 23, "band_gap_eV": 0.99, "magnetic_order": "ferromagnetic", "kind_of_order_is_decided_in_this_method": false}, "notes_on_the_results": {"notes": ["Both edges belong to the majority spin.", "The remaining notes are on the crystal's structure and ground state.", "The crystal's structure is within 0.1 Å of space group Pc.", "The magnetic order is undecided, since the lowest states are too close to rank with confidence.", "The gap depends on the order: in r²SCAN and on the same k-points, another state, with opposed spins and no net moment, has a gap that is 0.09 eV wider."]}, "run_times": {"this_property": ["HSE06 single point with band energies (16 atoms, 32 k-points, bands at 6 k-points, spin-polarised): 3.5 min on 16 vCPUs (Intel Xeon)."]}}